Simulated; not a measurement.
{"series": "Paramagnetic pairs with a vacancy of Ga in β-Ga₂O₃, at the charge 0", "what_changes": "its partner (a small v is a vacancy)", "about": "These values are gathered from the members' own records, and the series may have further members that aren't given here. A pair of members is compared in the methods that have both. The methods disagree on it if two put it in opposite orders, each by more than any stated margin, and it's otherwise too close to tell if one is within that margin. Signs are counted likewise. A percentage is null where the mean size is within the margin. Agreement between methods doesn't show that they're right.", "quantities": [{"quantity": "the principal hyperfine coupling of ⁶⁹Ga, for the shell and along the axis where it's largest in HSE06, in MHz", "methods_and_checks": ["These are calculated by DFT in VASP, in HSE06, a dielectric-dependent PBE0, r²SCAN and PBEsol, all at HSE06's static structure, with no spin–orbit coupling. Even in the hybrids, a small isotropic part can be off by tens of per cent or more for that reason, as each record's tests on radicals show. Each cell has one k-point. For the same spin density a coupling goes as 1/S. Against measured couplings, HSE06's median error in size was 7% for nuclei other than transition-metal guests' own, which passed our check, and 39% for those, which missed it: d³ and d⁵ ions were too small, and the d⁷ and d⁸ ions of Co, Ni and Cu too large."], "members": [{"member": "F_O, S = 1", "note": "on site 1 of Ga's 2 kinds (4 O at a mean 1.84 Å in the crystal) and site 1 of O's 3 kinds (3 Ga at a mean 1.91 Å in the crystal)", "HSE06": -46.8, "DD-PBE0": -47.9, "r²SCAN": -40.5, "PBEsol": -35.4}, {"member": "Ge_Ga, S = 1", "note": "on site 1 of Ga's 2 kinds (4 O at a mean 1.84 Å in the crystal) and site 1 of Ga's 2 kinds (4 O at a mean 1.84 Å in the crystal)", "HSE06": -43.3, "DD-PBE0": -43.0, "r²SCAN": -46.1, "PBEsol": -47.9}, {"member": "Hf_Ga, S = 1", "note": "on site 1 of Ga's 2 kinds (4 O at a mean 1.84 Å in the crystal) and site 1 of Ga's 2 kinds (4 O at a mean 1.84 Å in the crystal)", "HSE06": -42.2, "DD-PBE0": -41.9, "r²SCAN": -44.9, "PBEsol": -47.0}, {"member": "S_O, S = 1/2", "note": "on site 1 of Ga's 2 kinds (4 O at a mean 1.84 Å in the crystal) and site 3 of O's 3 kinds (3 Ga at a mean 1.87 Å in the crystal); perhaps not the lowest state", "HSE06": -73.8, "DD-PBE0": -74.4, "r²SCAN": -91.7, "PBEsol": -62.6}, {"member": "Sn_Ga, S = 1", "note": "on site 1 of Ga's 2 kinds (4 O at a mean 1.84 Å in the crystal) and site 1 of Ga's 2 kinds (4 O at a mean 1.84 Å in the crystal)", "HSE06": -42.4, "DD-PBE0": -42.1, "r²SCAN": -45.1, "PBEsol": -47.1}, {"member": "Ti_Ga, S = 1", "note": "on site 1 of Ga's 2 kinds (4 O at a mean 1.84 Å in the crystal) and site 1 of Ga's 2 kinds (4 O at a mean 1.84 Å in the crystal)", "HSE06": -43.1, "DD-PBE0": -42.8, "r²SCAN": -45.9, "PBEsol": -47.9}, {"member": "Zr_Ga, S = 1", "note": "on site 1 of Ga's 2 kinds (4 O at a mean 1.84 Å in the crystal) and site 1 of Ga's 2 kinds (4 O at a mean 1.84 Å in the crystal); a small coupling of Zr is rough", "HSE06": -42.2, "DD-PBE0": -41.8, "r²SCAN": -44.8, "PBEsol": -47.0}, {"member": "v_O, S = 1/2", "note": "on site 1 of Ga's 2 kinds (4 O at a mean 1.84 Å in the crystal) and site 1 of O's 3 kinds (3 Ga at a mean 1.91 Å in the crystal)", "HSE06": -86.9, "DD-PBE0": -86.3, "r²SCAN": -91.5, "PBEsol": -91.8}], "agreement": {"margin": 1.0, "all methods": {"on_each_member's_sign": {"agree": 8, "disagree": 0}, "on_each_pair's_order": {"agree": 12, "disagree": 5, "too_close_to_tell": 11}}, "DD-PBE0 against HSE06": {"on_each_member's_sign": {"agree": 8, "disagree": 0}, "on_each_pair's_order": {"agree": 20, "disagree": 0, "too_close_to_tell": 8}, "mean_difference": 0.0625, "mean_absolute_difference_as_percent_of_the_mean_size": 0.9, "mean_absolute_difference_in_changes_between_members_as_percent_of_their_mean_size": 3.5}, "r²SCAN against HSE06": {"on_each_member's_sign": {"agree": 8, "disagree": 0}, "on_each_pair's_order": {"agree": 14, "disagree": 5, "too_close_to_tell": 9}, "mean_difference": -3.72, "mean_absolute_difference_as_percent_of_the_mean_size": 10.1, "mean_absolute_difference_in_changes_between_members_as_percent_of_their_mean_size": 37.1}, "PBEsol against HSE06": {"on_each_member's_sign": {"agree": 8, "disagree": 0}, "on_each_pair's_order": {"agree": 13, "disagree": 5, "too_close_to_tell": 10}, "mean_difference": -0.75, "mean_absolute_difference_as_percent_of_the_mean_size": 12.2, "mean_absolute_difference_in_changes_between_members_as_percent_of_their_mean_size": 40.2}}}, {"quantity": "the principal hyperfine coupling of ¹⁷O, for the shell and along the axis where it's largest in HSE06, in MHz", "methods_and_checks": ["These are calculated by DFT in VASP, in HSE06, a dielectric-dependent PBE0, r²SCAN and PBEsol, all at HSE06's static structure, with no spin–orbit coupling. Even in the hybrids, a small isotropic part can be off by tens of per cent or more for that reason, as each record's tests on radicals show. Each cell has one k-point. For the same spin density a coupling goes as 1/S. Against measured couplings, HSE06's median error in size was 7% for nuclei other than transition-metal guests' own, which passed our check, and 39% for those, which missed it: d³ and d⁵ ions were too small, and the d⁷ and d⁸ ions of Co, Ni and Cu too large."], "members": [{"member": "F_O, S = 1", "note": "on site 1 of Ga's 2 kinds (4 O at a mean 1.84 Å in the crystal) and site 1 of O's 3 kinds (3 Ga at a mean 1.91 Å in the crystal)", "HSE06": -158.0, "DD-PBE0": -160.0, "r²SCAN": -183.0, "PBEsol": -125.0}, {"member": "Ge_Ga, S = 1", "note": "on site 1 of Ga's 2 kinds (4 O at a mean 1.84 Å in the crystal) and site 1 of Ga's 2 kinds (4 O at a mean 1.84 Å in the crystal)", "HSE06": -159.0, "DD-PBE0": -160.0, "r²SCAN": -183.0, "PBEsol": -127.0}, {"member": "Hf_Ga, S = 1", "note": "on site 1 of Ga's 2 kinds (4 O at a mean 1.84 Å in the crystal) and site 1 of Ga's 2 kinds (4 O at a mean 1.84 Å in the crystal)", "HSE06": -159.0, "DD-PBE0": -160.0, "r²SCAN": -183.0, "PBEsol": -127.0}, {"member": "S_O, S = 1/2", "note": "on site 1 of Ga's 2 kinds (4 O at a mean 1.84 Å in the crystal) and site 3 of O's 3 kinds (3 Ga at a mean 1.87 Å in the crystal); perhaps not the lowest state", "HSE06": -184.0, "DD-PBE0": -185.0, "r²SCAN": -195.0, "PBEsol": -165.0}, {"member": "Sn_Ga, S = 1", "note": "on site 1 of Ga's 2 kinds (4 O at a mean 1.84 Å in the crystal) and site 1 of Ga's 2 kinds (4 O at a mean 1.84 Å in the crystal)", "HSE06": -159.0, "DD-PBE0": -160.0, "r²SCAN": -183.0, "PBEsol": -128.0}, {"member": "Ti_Ga, S = 1", "note": "on site 1 of Ga's 2 kinds (4 O at a mean 1.84 Å in the crystal) and site 1 of Ga's 2 kinds (4 O at a mean 1.84 Å in the crystal)", "HSE06": -159.0, "DD-PBE0": -160.0, "r²SCAN": -183.0, "PBEsol": -127.0}, {"member": "Zr_Ga, S = 1", "note": "on site 1 of Ga's 2 kinds (4 O at a mean 1.84 Å in the crystal) and site 1 of Ga's 2 kinds (4 O at a mean 1.84 Å in the crystal); a small coupling of Zr is rough", "HSE06": -159.0, "DD-PBE0": -160.0, "r²SCAN": -183.0, "PBEsol": -127.0}, {"member": "v_O, S = 1/2", "note": "on site 1 of Ga's 2 kinds (4 O at a mean 1.84 Å in the crystal) and site 1 of O's 3 kinds (3 Ga at a mean 1.91 Å in the crystal)", "HSE06": -319.0, "DD-PBE0": -322.0, "r²SCAN": -364.0, "PBEsol": -242.0}], "agreement": {"margin": 1.0, "all methods": {"on_each_member's_sign": {"agree": 8, "disagree": 0}, "on_each_pair's_order": {"agree": 13, "disagree": 0, "too_close_to_tell": 15}}, "DD-PBE0 against HSE06": {"on_each_member's_sign": {"agree": 8, "disagree": 0}, "on_each_pair's_order": {"agree": 13, "disagree": 0, "too_close_to_tell": 15}, "mean_difference": -1.38, "mean_absolute_difference_as_percent_of_the_mean_size": 0.8, "mean_absolute_difference_in_changes_between_members_as_percent_of_their_mean_size": 1.5}, "r²SCAN against HSE06": {"on_each_member's_sign": {"agree": 8, "disagree": 0}, "on_each_pair's_order": {"agree": 13, "disagree": 0, "too_close_to_tell": 15}, "mean_difference": -25.1, "mean_absolute_difference_as_percent_of_the_mean_size": 13.8, "mean_absolute_difference_in_changes_between_members_as_percent_of_their_mean_size": 19.4}, "PBEsol against HSE06": {"on_each_member's_sign": {"agree": 8, "disagree": 0}, "on_each_pair's_order": {"agree": 13, "disagree": 0, "too_close_to_tell": 15}, "mean_difference": 36.0, "mean_absolute_difference_as_percent_of_the_mean_size": 19.8, "mean_absolute_difference_in_changes_between_members_as_percent_of_their_mean_size": 33.2}}}]}